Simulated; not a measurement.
{"reaction": "IrF6 + Zn(C2H5)2 → Ir(C2H5)F5 + Zn(C2H5)F", "what": "Exchange of ligands in the gas: F on Ir changes places with C2H5 on the Zn of Zn(C2H5)2.", "about": "One reaction of two uncharged molecules in the gas. The first is a precursor for atomic layer or chemical vapour deposition, a fragment of one or the product of its earlier exchanges, and the other a co-reactant, etchant, by-product or radical that it may meet. Such reactions run where doses overlap, and are only analogues of those on a surface. The reaction was listed by rule, so the same pair may react faster in another way, and its molecules may never have been made. Each is taken as a monomer, though some, such as BH3 and many of Al's, dimerise. Formulas show which atoms are joined, and no multiple bonds.", "method": {"program": "PySCF 2.15.1, in Gaussian basis sets with density fitting. Elements beyond Kr have scalar-relativistic core potentials, and lighter ones no relativity.", "search": "The learned potential OrbMol-v2 searched each molecule's shapes, conformers and spins. It sought the path from random guesses with the bonds half made, and by drawing the free molecules together, and followed each saddle down on both sides. Isomers of one complex are taken to interconvert freely.", "structures": "The lowest few forms of each molecule and the lowest path's saddles were relaxed in ωB97X-D3(BJ), in def2-TZVP with def2-SVP on C and H. So were that path's intermediates, and the reactants' complex and the deepest one where the potential binds them by over 34 kJ/mol, in one whole spin. That functional also gave the harmonic vibrations (by finite differences), the dipoles, the Mayer bond orders and the Hirshfeld charges, whose free atoms are spherical, spin-restricted Hartree–Fock ones.", "energies": "Single points on those structures in def2-TZVPD, with no counterpoise correction. ωB97M-V is the main method, and each molecule has the spin that is lowest in it. Open shells are unrestricted, and so is a singlet saddle, pair's complex or molecule with a partly filled d shell, where ωB97X-D3(BJ) finds that lower. Those states were tested for stability only in that functional, from which the others start. The d⁰ molecules of Cr, Ru and Os were tested too, unless a doubt says otherwise, but are taken as open shells only where all four functionals prefer that by 8 kJ/mol or more, since exact exchange favours it. Other singlet molecules are restricted and untested. r²SCAN has no exact exchange, and usually puts barriers too low. Spin–orbit coupling is left out, but for the levels of free O, OH and halogen atoms, which are from separate first-order PBE0 runs in our DFT code.", "CCSD(T)": "On restricted Hartree–Fock orbitals with a frozen core, in def2-TZVPP, plus MP2's change on going to def2-QZVPP. It isn't extrapolated to a complete basis. Transition metals' outer s and p shells, and the d shells of Ga to Br and In to I, are correlated in these valence bases with no counterpoise correction, which overbinds their saddles and complexes (by up to 26 kJ/mol, or 39%, in a few tests in MP2).", "thermal_terms": "Ideal gases at 1 bar, of rigid rotors with unscaled harmonic vibrations, each in one conformer. The entropy of modes under about 100 cm⁻¹ is damped by Grimme's formula. All the methods share these terms.", "rates": "Transition-state theory from the free reactants over each saddle, with Eckart's tunnelling. That is in series with their meeting, as hard spheres 5 Å across, and with the products' parting, by detailed balance with such a meeting (or for a single product, with its falling apart at kT/h). They're forward rates, in the limit of high pressure, with any complex in a steady state. An error of 10 kJ/mol changes one eightfold at 300 °C. The shared entropies' error can be tenfold too, and isn't in the spread."}, "known_errors": ["Against measurements on small molecules, ωB97M-V missed three of our five marks. Its reaction enthalpies are off by 7 kJ/mol on average (8%) in 27 cases with no transition metal, which passed, and by 20 (24%) in 14 with one, which missed. Its 16 rates of abstraction are off threefold on average, which passed. Its 12 other rates are off twentyfold, and their changes between like cases by 106%, which missed. The worst are its only two of transition metals: Ti(NMe2)4 with NH3 is ten million times too slow, for no known reason, and Fe(CO)4 with H2, which changes spin, 20,000 times too fast. Its 20 activation energies are off by 7 kJ/mol (42%), which missed. In that order CCSD(T), which lacks that Ti case, is off by 6%, 16%, elevenfold, eightfold and 21%. Four more cases have no calculated rate. Nearly all the rates are of silanes and germanes, and none is of Mo, W, Ru, Rh or Ir, nor of an exchange between centres, a silylation, an addition to an oxo or a transfer of O.", "In 47 random cases with a rate, most of them small, a separate search from other random starts gave one over ten times higher in 1 (2%), by 300,000 times, and over ten times lower in 2.", "DFT refines only the potential's lowest saddle for a stage, unless that fails. "], "molecules": {"IrF6": {"spin": "quartet", "reacting_bonds": ["Ir–F 1.83 Å, order 0.96"], "charges_e": ["Ir +0.87"], "dipole_D": 0.0, "symmetry_number": 24}, "Zn(C2H5)2": {"spin": "singlet", "reacting_bonds": ["Zn–C 1.96 Å, order 0.97"], "charges_e": ["Zn +0.48"], "dipole_D": 0.13, "symmetry_number": 2}, "Ir(C2H5)F5": {"spin": "quartet", "other_spins_over_it_kJ_mol": {"doublet": {"ωB97M-V": 2.4, "PW6B95-D3(BJ)": 8.6, "PBE0-D3(BJ)": 22.9, "r²SCAN-D4": 48.4}}, "reacting_bonds": ["Ir–C 2.08 Å, order 0.93"], "charges_e": ["Ir +0.78"], "dipole_D": 4.55, "symmetry_number": 1}, "Zn(C2H5)F": {"spin": "singlet", "reacting_bonds": ["Zn–F 1.76 Å, order 0.79"], "charges_e": ["Zn +0.56"], "dipole_D": 2.9, "symmetry_number": 1}}, "reaction_enthalpy_at_298_K_kJ_mol": {"ωB97M-V": -148.5, "PW6B95-D3(BJ)": -146.4, "PBE0-D3(BJ)": -138.1, "r²SCAN-D4": -128.9, "CCSD(T)": -151.6, "range": "22.7 kJ/mol, 16% of their mean size", "signs": "agree"}, "of_which_zero_point_kJ_mol": 0.1, "reaction_entropy_at_298_K_J_mol_K": 25.9, "ωB97M-V_reaction_free_energy_at_1_bar_kJ_mol": {"100 °C": -158.1, "200 °C": -160.5, "300 °C": -163.0, "400 °C": -165.4}, "paths": [{"whole_spin": "quartet", "tries": 208, "path": "The lowest found. A lower one may exist.", "stages": [{"no_saddle_in_DFT": "The potential has one between the reactants' complex and an intermediate that of the reacting bonds has only the old Ir–F and the new Zn–F. DFT converged one from it, but its descents didn't reach those minima.", "electronic_energy_of_the_potentials_saddle_over_the_free_reactants_kJ_mol": {"ωB97M-V": -183.1, "PW6B95-D3(BJ)": -174.6, "PBE0-D3(BJ)": -145.9, "r²SCAN-D4": -124.5, "range": "58.6 kJ/mol, 37% of their mean size", "signs": "agree"}}, {"saddle_between": "an intermediate that of the reacting bonds has only the old Ir–F and the new Zn–F and the products' complex, by descents on the potential, whose saddle is like this one", "imaginary_mode_cm-1": "210i", "enthalpy_over_the_free_reactants_at_298_K_kJ_mol": {"ωB97M-V": -138.2, "PW6B95-D3(BJ)": -131.1, "PBE0-D3(BJ)": -103.4, "r²SCAN-D4": -89.2, "range": "49.0 kJ/mol, 42% of their mean size", "signs": "agree"}, "of_which_zero_point_kJ_mol": -4.0, "entropy_at_298_K_J_mol_K": -135.6, "parting": ["Ir–F 2.33 Å, order 0.20", "Zn–C 4.42 Å, order 0.00"], "forming": ["Ir–C 2.81 Å, order 0.38", "Zn–F 1.88 Å, order 0.46"], "other_bonds_between_the_two": ["F–Zn 2.09 Å, order 0.24"], "charge_on_the_first_reactants_atoms_e": -0.5, "spin_on_them": 2.31, "structure_Å": "Ir 0.00 0.00 0.00; F 1.31 -1.42 0.33; F 1.36 1.04 -0.68; F 0.57 -1.04 -2.01; F 0.35 0.66 1.71; F -1.31 -1.15 0.58; F -1.19 1.44 -0.15; Zn 2.18 -1.88 -1.52; C 3.88 -2.78 -1.78; H 4.37 -2.35 -2.67; H 3.67 -3.83 -2.03; C 4.81 -2.69 -0.56; H 5.06 -1.64 -0.31; H 4.35 -3.13 0.34; H 5.76 -3.22 -0.74; C -1.90 -0.26 -2.06; H -2.66 -0.01 -1.32; H -1.74 -1.32 -2.26; C -1.55 0.74 -3.09; H -1.44 1.75 -2.66; H -2.37 0.79 -3.83; H -0.63 0.47 -3.64"}], "lowest_complexes_found": [{"what": "the products' complex", "enthalpy_over_the_free_reactants_at_298_K_kJ_mol": {"ωB97M-V": -382.9, "PW6B95-D3(BJ)": -362.1, "PBE0-D3(BJ)": -340.1, "r²SCAN-D4": -310.3, "range": "72.6 kJ/mol, 21% of their mean size", "signs": "agree"}, "entropy_at_298_K_J_mol_K": -124.2, "parting": ["Ir–F 4.79 Å, order 0.00", "Zn–C 4.84 Å, order 0.00"], "forming": ["Ir–C 2.04 Å, order 0.96", "Zn–F 1.78 Å, order 0.82"], "other_bonds_between_the_two": ["F–Zn 1.90 Å, order 0.52", "F–Zn 2.08 Å, order 0.28"], "charge_on_the_first_reactants_atoms_e": -0.79, "spin_on_them": 2.07}, {"what": "the reactants' complex", "enthalpy_over_the_free_reactants_at_298_K_kJ_mol": {"ωB97M-V": -241.1, "PW6B95-D3(BJ)": -229.9, "PBE0-D3(BJ)": -208.7, "r²SCAN-D4": -184.8, "range": "56.3 kJ/mol, 26% of their mean size", "signs": "agree"}, "entropy_at_298_K_J_mol_K": -133.4, "parting": ["Ir–F 1.97 Å, order 0.51", "Zn–C 2.29 Å, order 0.41"], "forming": ["Ir–C 4.09 Å, order 0.00", "Zn–F 2.07 Å, order 0.30"], "other_bonds_between_the_two": ["F–Zn 2.08 Å, order 0.28"], "charge_on_the_first_reactants_atoms_e": -0.46, "spin_on_them": 2.01}, {"what": "an intermediate that of the reacting bonds has only the old Ir–F and the new Zn–F", "enthalpy_over_the_free_reactants_at_298_K_kJ_mol": {"ωB97M-V": -202.7, "PW6B95-D3(BJ)": -186.8, "PBE0-D3(BJ)": -166.4, "r²SCAN-D4": -140.5, "range": "62.2 kJ/mol, 36% of their mean size", "signs": "agree"}, "entropy_at_298_K_J_mol_K": -116.9, "parting": ["Ir–F 1.98 Å, order 0.48", "Zn–C 3.83 Å, order 0.00"], "forming": ["Ir–C 4.32 Å, order 0.00", "Zn–F 2.03 Å, order 0.33"], "other_bonds_between_the_two": ["F–Zn 2.05 Å, order 0.31"], "charge_on_the_first_reactants_atoms_e": -0.42, "spin_on_them": 2.01}]}], "rates": {"°C": [100, 200, 300, 400], "log10_rate_constant_cm3_per_molecule_and_s": {"ωB97M-V": [-9.6, -9.6, -9.5, -9.5], "PW6B95-D3(BJ)": [-9.6, -9.6, -9.5, -9.5], "PBE0-D3(BJ)": [-9.6, -9.6, -9.5, -9.5], "r²SCAN-D4": [-9.6, -9.6, -9.5, -9.5], "range": [0.0, 0.0, 0.0, 0.0]}, "ωB97M-V_log10_chance_per_collision": [0.0, 0.0, 0.0, 0.0], "ωB97M-V_limited_at_300_°C_by": "the reactants' meeting, so this is only a ceiling, and the need to line up can make the real rate far lower", "ωB97M-V_tunnelling_factor_at_the_highest_saddle": [1.0, 1.0, 1.0, 1.0]}, "doubts": ["An open 5d shell has strong spin–orbit coupling, which is left out, and can move these energies by tens of kJ/mol.", "Some of these results are doubtful; see the notes after them."], "notes_on_the_results": {"doubts": ["A stage of the quartet path has no saddle in DFT, and its rate takes that stage to be no bottleneck.", "Its highest saddle lies below the free reactants in electronic energy, where transition-state theory overstates the rate. No barrier was sought on the way into the complex before it.", "At 100 °C and 1 bar a complex's free energy in ωB97M-V is 177 kJ/mol under both the free reactants' and the products'. So once collisions have cooled it the pair can be held there, and the products may come far more slowly than this rate, which counts only free reactants."]}, "run_times": ["search over shapes, conformers and spins, with the learned potential OrbMol-v2, 4 runs (7 to 15 atoms): 17 to 88 s each on 4 vCPUs (AMD EPYC, Intel Xeon).", "ωB97X-D3(BJ) relaxations and vibrations, and single points in four functionals, in PySCF (7 atoms): 3,245 s on 16 vCPUs (AMD EPYC).", "ωB97X-D3(BJ) relaxations and vibrations, and single points in four functionals, in PySCF, 2 runs (13 to 15 atoms): 303 to 5,535 s each on 8 vCPUs (AMD EPYC).", "ωB97X-D3(BJ) relaxations and vibrations, and single points in four functionals, in PySCF (9 atoms): 162 s on 4 vCPUs (AMD EPYC).", "search for a reaction's path, with the learned potential OrbMol-v2, 2 runs (22 atoms): 917 to 1,157 s each on 16 vCPUs (AMD EPYC).", "ωB97X-D3(BJ) saddle search and vibrations, and single points in four functionals, in PySCF, 2 runs (22 atoms): 8,058 to 45,430 s each on 16 vCPUs (AMD EPYC).", "ωB97X-D3(BJ) relaxation of a complex, its vibrations, and single points in four functionals, in PySCF, 3 runs (22 atoms): 4,968 to 7,891 s each on 16 vCPUs (AMD EPYC).", "CCSD(T) in a triple-zeta basis, and MP2 in that and a quadruple-zeta one, in PySCF, 2 runs (7 to 15 atoms): 1,568 to 3,029 s each on 16 vCPUs (AMD EPYC).", "CCSD(T) in a triple-zeta basis, and MP2 in that and a quadruple-zeta one, in PySCF (13 atoms): 19,931 s on 32 vCPUs (AMD EPYC).", "CCSD(T) in a triple-zeta basis, and MP2 in that and a quadruple-zeta one, in PySCF (9 atoms): 430 s on 8 vCPUs (AMD EPYC)."]}